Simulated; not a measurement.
{"series": "Ordered monolayers: R = butyl; bare Ti(0001); 3.85 molecules per nm²", "what_changes": "the head", "about": "These values are gathered from the members' own records, and the series may have further members that aren't given here. A pair of members is compared in the methods that have both. The methods disagree on it if two put it in opposite orders, each by more than any stated margin, and it's otherwise too close to tell if one is within that margin. Signs are counted likewise. A percentage is null where the mean size is within the margin. Agreement between methods doesn't show that they're right.", "quantities": [{"quantity": "the energy of the equation, per molecule, in eV", "methods_and_checks": ["Plane-wave PAW DFT in VASP 6.6.1, at 0 K with no vibrations. rev-vdW-DF2 relaxed the structures, and r²SCAN+rVV10, optB88-vdW and BEEF-vdW are single points on those. These calculations missed our marks against measured monolayers, as their changes of work function are off by 69 to 87%, mostly too negative, and their energies are unchecked. A second, harder search of 55 random layers found a packing over 0.1 eV lower for 3 of them, by up to 0.3 eV (16%). It moved their changes of work function, which depend strongly on the packing, by about 0.14 eV (12%) on average, and by up to 1.6 eV."], "members": [{"member": "R–COOH → RCOO* + ½ H₂", "note": "A carboxylate has bent over, and binds through its carbon too, with two single C–O bonds. Its dipole is unlike the upright form's. A run with spin in rev-vdW-DF2, on the relaxations' k-points, kept 3.9 μB a cell, which the values leave out.", "rev-vdW-DF2": -5.19, "r²SCAN+rVV10": -5.65, "optB88-vdW": -5.41, "BEEF-vdW": -4.59}, {"member": "R–NH₂ → RNH₂*", "note": "A run with spin in rev-vdW-DF2, on the relaxations' k-points, kept 4.1 μB a cell, which the values leave out.", "rev-vdW-DF2": -1.39, "r²SCAN+rVV10": -1.53, "optB88-vdW": -1.53, "BEEF-vdW": -1.09}, {"member": "R–PO(OH)₂ → RPO₃H* + ½ H₂", "note": "A run with spin in rev-vdW-DF2, on the relaxations' k-points, kept 3.8 μB a cell, which the values leave out.", "rev-vdW-DF2": -4.07, "r²SCAN+rVV10": -4.41, "optB88-vdW": -4.34, "BEEF-vdW": -3.57}, {"member": "R–SH → RS* + ½ H₂", "note": "A run with spin in rev-vdW-DF2, on the relaxations' k-points, kept 4.1 μB a cell, which the values leave out.", "rev-vdW-DF2": -3.16, "r²SCAN+rVV10": -3.43, "optB88-vdW": -3.27, "BEEF-vdW": -2.75}], "agreement": {"margin": 0.1, "all methods": {"on_each_member's_sign": {"agree": 4, "disagree": 0}, "on_each_pair's_order": {"agree": 6, "disagree": 0}}, "r²SCAN+rVV10 against rev-vdW-DF2": {"on_each_member's_sign": {"agree": 4, "disagree": 0}, "on_each_pair's_order": {"agree": 6, "disagree": 0}, "mean_difference": -0.302, "mean_absolute_difference_as_percent_of_the_mean_size": 8.8, "mean_absolute_difference_in_changes_between_members_as_percent_of_their_mean_size": 8.4}, "optB88-vdW against rev-vdW-DF2": {"on_each_member's_sign": {"agree": 4, "disagree": 0}, "on_each_pair's_order": {"agree": 6, "disagree": 0}, "mean_difference": -0.185, "mean_absolute_difference_as_percent_of_the_mean_size": 5.4, "mean_absolute_difference_in_changes_between_members_as_percent_of_their_mean_size": 4.5}, "BEEF-vdW against rev-vdW-DF2": {"on_each_member's_sign": {"agree": 4, "disagree": 0}, "on_each_pair's_order": {"agree": 6, "disagree": 0}, "mean_difference": 0.453, "mean_absolute_difference_as_percent_of_the_mean_size": 13.1, "mean_absolute_difference_in_changes_between_members_as_percent_of_their_mean_size": 8.0}}}, {"quantity": "the change of work function, in eV", "methods_and_checks": ["Plane-wave PAW DFT in VASP 6.6.1, at 0 K with no vibrations. rev-vdW-DF2 relaxed the structures, and r²SCAN+rVV10, optB88-vdW and BEEF-vdW are single points on those. These calculations missed our marks against measured monolayers, as their changes of work function are off by 69 to 87%, mostly too negative, and their energies are unchecked. A second, harder search of 55 random layers found a packing over 0.1 eV lower for 3 of them, by up to 0.3 eV (16%). It moved their changes of work function, which depend strongly on the packing, by about 0.14 eV (12%) on average, and by up to 1.6 eV."], "members": [{"member": "R–COOH → RCOO* + ½ H₂", "note": "A carboxylate has bent over, and binds through its carbon too, with two single C–O bonds. Its dipole is unlike the upright form's. A run with spin in rev-vdW-DF2, on the relaxations' k-points, kept 3.9 μB a cell, which the values leave out.", "rev-vdW-DF2": -1.52, "r²SCAN+rVV10": -1.78, "optB88-vdW": -1.46, "BEEF-vdW": -1.38}, {"member": "R–NH₂ → RNH₂*", "note": "A run with spin in rev-vdW-DF2, on the relaxations' k-points, kept 4.1 μB a cell, which the values leave out.", "rev-vdW-DF2": -2.42, "r²SCAN+rVV10": -2.61, "optB88-vdW": -2.42, "BEEF-vdW": -2.37}, {"member": "R–PO(OH)₂ → RPO₃H* + ½ H₂", "note": "A run with spin in rev-vdW-DF2, on the relaxations' k-points, kept 3.8 μB a cell, which the values leave out.", "rev-vdW-DF2": -2.0, "r²SCAN+rVV10": -2.26, "optB88-vdW": -1.99, "BEEF-vdW": -1.92}, {"member": "R–SH → RS* + ½ H₂", "note": "A run with spin in rev-vdW-DF2, on the relaxations' k-points, kept 4.1 μB a cell, which the values leave out.", "rev-vdW-DF2": -1.65, "r²SCAN+rVV10": -1.87, "optB88-vdW": -1.63, "BEEF-vdW": -1.55}], "agreement": {"margin": 0.3, "all methods": {"on_each_member's_sign": {"agree": 4, "disagree": 0}, "on_each_pair's_order": {"agree": 5, "disagree": 0, "too_close_to_tell": 1}}, "r²SCAN+rVV10 against rev-vdW-DF2": {"on_each_member's_sign": {"agree": 4, "disagree": 0}, "on_each_pair's_order": {"agree": 5, "disagree": 0, "too_close_to_tell": 1}, "mean_difference": -0.232, "mean_absolute_difference_as_percent_of_the_mean_size": 12.3, "mean_absolute_difference_in_changes_between_members_as_percent_of_their_mean_size": 8.2}, "optB88-vdW against rev-vdW-DF2": {"on_each_member's_sign": {"agree": 4, "disagree": 0}, "on_each_pair's_order": {"agree": 5, "disagree": 0, "too_close_to_tell": 1}, "mean_difference": 0.0225, "mean_absolute_difference_as_percent_of_the_mean_size": 1.2, "mean_absolute_difference_in_changes_between_members_as_percent_of_their_mean_size": 6.2}, "BEEF-vdW against rev-vdW-DF2": {"on_each_member's_sign": {"agree": 4, "disagree": 0}, "on_each_pair's_order": {"agree": 5, "disagree": 0, "too_close_to_tell": 1}, "mean_difference": 0.0925, "mean_absolute_difference_as_percent_of_the_mean_size": 4.9, "mean_absolute_difference_in_changes_between_members_as_percent_of_their_mean_size": 9.5}}}]}